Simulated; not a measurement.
{"material": "I-42d AgAlTe₂(110) on Fm-3m PbSe(110)", "family": "junctions of semiconductors and insulators", "design": {"substrate": "PbSe", "film": "AgAlTe2", "fit": 1}, "method": "One abrupt interface between two stoichiometric slabs in vacuum, at 0 K, with the film strained to the substrate. Indices are on the axes of each space group's standard setting. Each crystal was relaxed beforehand in r²SCAN+rVV10 in VASP. The learned potential PET-MAD ranked its faces and endings, and with D3 chose the arrangement, and but for magnetic metals and some other magnets set the film's thinning and inner displacements and each slab's far face, which DFT holds as they are. r²SCAN+rVV10 in our DFT code (PAW, 480 eV, dipole correction) relaxed up to 6 Å on each side of the interface, and the same atoms of each slab alone, for up to three pairs of endings. The values are those of the pair with the highest work of separation less the cost of its two cuts, which is the potential's less what the bare slabs gain in DFT. Band edges are those of the unstrained bulk crystals in HSE06, plus any spin–orbit shift, lined up by the atoms' potentials in each slab's middle, and followed to the interface along any field there. The spin–orbit shifts of PbSe are HSE06's own, on that build. They're how far the whole zone's edges move, against the mean potential, when the coupling is turned on. The spin–orbit shifts of AgAlTe₂ are from r²SCAN in VASP.", "check_against_measurements": {"summary": "The valence offsets were compared with published measurements on 103 pairs, whatever face was measured, and the conduction offsets on 40, many of them derived from measured gaps. They were 0.91 and 0.93 eV off (root mean square). Half of the valence offsets were within 0.38 eV, but 19 missed by over 1 eV, and the worst by 3.9 eV. Sorted afterwards, those with a face that is said to be made neutral by a partly filled plane, or with a warning of a field, did no better than predicting no change, and those with a gap of over 6 eV were about 1.2 eV off. The work and the dipole are unchecked. About a fifth of the library was added after this comparison: most of its magnets, ordered alloys and semimetals, every crystal of over 24 atoms, and those with Pr, Nd or a noble gas.", "properties": {"valence offset": {"bar": "missed, with a mean error in a change of 0.92 eV, against a bar of 0.35 and 1.76 for predicting no change", "least_change_taken_as_resolved": "0.95 eV"}, "conduction offset": {"bar": "missed, with a mean error in a change of 0.70 eV, against a bar of 0.35 and 1.42 for predicting no change", "least_change_taken_as_resolved": "0.95 eV"}}}, "known_limit": "Our DFT code often warns that a k-mesh, which is shifted off Γ, lacks the crystal's symmetry. For 107 bulk crystals with that warning, the HSE06 gaps were within 0.1 eV of VASP's. Its effect on the slabs is untested.", "warnings": ["Nothing tests how far the two crystals would react in time, or whether this interface could be grown. Other faces, endings or oxygen contents can give very different values."], "caution": "Some of these results are doubtful; see the notes after them.", "substrate": {"formula": "PbSe", "space_group": "Fm-3m", "lattice_lengths_A": [6.145, 6.145, 6.145], "face": "(110)", "cells_in_the_ending": 1, "outer_planes_before_relaxing": "PbSe, PbSe at 2.2 Å", "on_the_relaxed_bare_face": "each element's outermost atom lies at a depth of 0.0 Å for Se and 0.0 Å for Pb", "hse06_gap_eV": 0.15, "r2scan_rvv10_gap_without_spin_orbit_coupling_eV": 0.57, "spin_orbit_coupling_included": true, "bare_ionisation_energy_eV": 4.63, "bare_electron_affinity_eV": 4.48}, "film": {"formula": "AgAlTe2", "space_group": "I-42d", "lattice_lengths_A": [6.338, 6.338, 12.03], "face": "(110)", "cells_in_the_ending": 1, "outer_planes_before_relaxing": "AgAlTe₂, AgAlTe₂ at 2.3 Å", "on_the_relaxed_bare_face": "each element's outermost atom lies at a depth of 0.0 Å for Te, 1.3 Å for Al and 1.3 Å for Ag", "note": "The lattice lengths are the unstrained crystal's, and the bare levels the strained film's.", "hse06_gap_eV": 1.96, "r2scan_rvv10_gap_without_spin_orbit_coupling_eV": 1.71, "spin_orbit_coupling_included": true, "bare_ionisation_energy_eV": 5.5, "bare_electron_affinity_eV": 3.54}, "fit": "1 cell of AgAlTe₂(110) on 2 of PbSe(110), with [1-1-1] along [1-1-2], in 53.4 Å² and 80 atoms; the film is strained by +2.2% and −3.0% in the plane and +0.0% along its normal", "values": {"valence_offset_eV": -0.23, "conduction_offset_eV": 1.58, "work_of_separation_J_per_m2": 0.81, "shortest_distance_across_A": 2.38, "interface_dipole_eV": 0.64, "alignment": "straddling (type I), with the lower conduction edge in PbSe and the higher valence edge in PbSe"}, "standard_errors": {}, "definitions": {"valence_offset_eV": "The film's valence edge less the substrate's.", "conduction_offset_eV": "The film's conduction edge less the substrate's.", "work_of_separation_J_per_m2": "The energy to part the interface into two relaxed slabs, with the film still strained.", "shortest_distance_across_A": "The shortest distance between an atom of the substrate and one of the film.", "interface_dipole_eV": "How far joining raises the film's levels against the substrate's, from where a common vacuum level puts them."}, "search": ["the learned potential PET-MAD, with D3's dispersion, relaxed 32 placings, and has a work of separation of 0.78 J/m² for this one", "PbSe ends, before relaxing and in one cell of its face, in PbSe, PbSe at 2.2 Å", "AgAlTe₂ ends, before relaxing and in one cell of its face, in AgAlTe₂, AgAlTe₂ at 2.3 Å"], "other_endings": [], "bonding": "shortest distance across 2.38 Å (Al–Se, the film's atom first); contacts within 1.17 times their covalent radii and 0.7 Å of both atoms' shortest: Al–Se 1.9 per nm² at 2.38 Å, Ag–Se 1.9 per nm² at 2.71 Å, Te–Pb 3.7 per nm² at 3.25–3.27 Å, Ag–Pb 1.9 per nm² at 3.39 Å", "structure": {"cell_A": [[4.345, 6.145, 0.0], [-4.345, 6.145, 0.0], [0.0, 0.0, 56.0]], "symbols": "Pb Se Pb Se Pb Se Pb Se Pb Se Pb Se Pb Se Pb Se Pb Se Pb Se Pb Se Pb Se Pb Se Pb Se Pb Se Pb Se Pb Se Pb Se Pb Se Pb Se Pb Se Pb Se Te Ag Al Te Te Ag Al Te Te Ag Al Te Te Ag Al Te Te Ag Al Te Te Ag Al Te Te Ag Al Te Te Ag Al Te Te Ag Al Te", "substrate_atoms": 44, "positions_from_the_learned_potential_A": [[0.0, 0.2, 6.77], [-0.0, 2.99, 6.74], [2.17, 3.08, 8.68], [-2.17, 6.14, 8.7], [0.0, 0.03, 11.09], [0.0, 3.04, 11.09], [2.17, 3.07, 13.17], [-2.17, 6.14, 13.17], [0.0, 0.0, 15.34], [-0.0, 3.07, 15.34], [2.17, 3.07, 17.51], [-2.17, 6.14, 17.51], [-0.0, 0.0, 19.69], [-0.0, 3.07, 19.69], [2.17, 3.07, 21.86], [-2.17, 6.14, 21.86], [0.01, 0.03, 24.01], [0.0, 3.07, 23.98], [-2.16, 9.22, 26.31], [-2.2, 6.14, 26.18], [-0.04, 12.22, 28.34], [-0.03, 2.94, 28.52], [0.0, 6.34, 6.77], [-0.0, 9.13, 6.74], [-2.18, 3.08, 8.68], [2.17, 6.14, 8.7], [0.0, 6.17, 11.09], [0.0, 9.18, 11.09], [-2.17, 3.07, 13.17], [2.17, 6.14, 13.17], [0.0, 6.14, 15.34], [0.0, 9.22, 15.34], [-2.17, 3.07, 17.51], [2.17, 6.14, 17.51], [-0.0, 6.14, 19.69], [0.0, 9.22, 19.69], [2.17, 9.22, 21.86], [2.17, 6.14, 21.86], [-0.02, 6.13, 24.0], [-0.0, 9.2, 24.09], [2.13, 9.25, 26.27], [2.21, 6.13, 26.22], [0.03, 6.29, 28.26], [0.01, 9.13, 28.29], [-2.07, 5.44, 49.26], [0.16, 10.54, 47.95], [-0.17, 4.47, 47.96], [2.07, 5.62, 48.6], [0.09, 2.32, 46.51], [-2.06, 6.5, 46.72], [2.24, 7.03, 46.42], [0.03, 8.42, 46.25], [2.25, 5.44, 44.3], [-0.01, 3.87, 44.18], [0.01, 10.03, 44.2], [-2.26, 5.46, 44.11], [-0.09, 8.54, 42.04], [2.16, 6.93, 41.97], [-2.17, 6.96, 41.96], [0.08, 2.36, 41.86], [-2.09, 5.44, 39.81], [-0.01, 10.01, 39.7], [0.01, 3.88, 39.72], [2.09, 5.46, 39.63], [-0.09, 2.39, 37.56], [-2.19, 6.93, 37.49], [2.18, 6.96, 37.47], [0.08, 8.51, 37.38], [2.24, 5.41, 35.36], [-0.02, 3.83, 35.18], [0.01, 10.03, 35.25], [-2.25, 5.46, 35.13], [-0.06, 8.52, 33.12], [2.2, 6.94, 33.1], [-2.15, 6.96, 32.99], [0.11, 2.37, 32.83], [-2.03, 5.47, 30.83], [-0.06, 10.04, 30.86], [0.15, 3.89, 30.7], [2.07, 5.64, 30.68]], "relaxed_positions_A": [[0.0, 0.2, 6.77], [-0.0, 2.99, 6.74], [2.17, 3.08, 8.68], [-2.17, 6.14, 8.7], [0.0, 0.03, 11.09], [0.0, 3.04, 11.09], [2.17, 3.07, 13.17], [-2.17, 6.14, 13.17], [0.0, 0.0, 15.34], [0.0, 3.07, 15.34], [2.17, 3.07, 17.51], [-2.17, 6.14, 17.51], [0.0, 0.0, 19.69], [0.0, 3.07, 19.69], [2.17, 3.07, 21.86], [-2.17, 6.14, 21.86], [0.01, 0.04, 23.98], [0.0, 3.06, 23.97], [-2.16, 9.24, 26.29], [-2.21, 6.13, 26.17], [-0.04, 12.25, 28.31], [-0.03, 2.99, 28.49], [0.0, 6.34, 6.77], [-0.0, 9.13, 6.74], [-2.18, 3.08, 8.68], [2.17, 6.14, 8.7], [0.0, 6.17, 11.09], [0.0, 9.18, 11.09], [-2.17, 3.07, 13.17], [2.17, 6.14, 13.17], [0.0, 6.14, 15.34], [0.0, 9.22, 15.34], [-2.17, 3.07, 17.51], [2.17, 6.14, 17.51], [0.0, 6.14, 19.69], [0.0, 9.22, 19.69], [2.17, 9.22, 21.86], [2.17, 6.14, 21.86], [-0.02, 6.14, 23.98], [-0.0, 9.2, 24.06], [2.13, 9.27, 26.25], [2.21, 6.13, 26.22], [0.03, 6.31, 28.23], [0.01, 9.19, 28.27], [-2.06, 5.44, 49.26], [0.17, 10.53, 47.95], [-0.16, 4.47, 47.96], [2.08, 5.62, 48.59], [0.1, 2.32, 46.51], [-2.05, 6.5, 46.72], [2.25, 7.03, 46.41], [0.04, 8.42, 46.25], [2.26, 5.44, 44.29], [0.0, 3.86, 44.18], [0.02, 10.03, 44.2], [-2.25, 5.46, 44.11], [-0.08, 8.54, 42.04], [2.17, 6.93, 41.97], [-2.16, 6.96, 41.95], [0.09, 2.36, 41.86], [-2.08, 5.44, 39.81], [0.0, 10.01, 39.7], [0.02, 3.88, 39.71], [2.1, 5.46, 39.63], [-0.08, 2.39, 37.56], [-2.18, 6.93, 37.49], [2.19, 6.96, 37.47], [0.09, 8.51, 37.37], [2.24, 5.41, 35.37], [-0.03, 3.81, 35.17], [0.02, 10.03, 35.24], [-2.24, 5.46, 35.12], [-0.05, 8.51, 33.12], [2.2, 6.91, 33.09], [-2.15, 6.96, 32.97], [0.1, 2.36, 32.81], [-2.04, 5.46, 30.82], [-0.07, 10.01, 30.85], [0.15, 3.89, 30.68], [2.08, 5.63, 30.66]], "largest_force_eV_per_A": 0.034}, "notes_on_the_results": {"warnings": ["Spin–orbit coupling may close or invert PbSe's gap, so its edges may be out by a few tenths of an eV.", "The comparison with measurements had no search of the whole zone, and took every spin–orbit shift from r²SCAN, so it doesn't test how the edges of PbSe are found here."]}, "run_times": ["structure search with the learned potential PET-MAD and D3 (80 atoms): 139 s on 16 vCPUs (AMD EPYC).", "r²SCAN+rVV10 potentials and edges of a bulk crystal in our DFT code, 2 runs (2 to 8 atoms): 4 to 5 s each on 16 vCPUs (AMD EPYC).", "HSE06 band edges of a bulk crystal in our DFT code, 2 runs (2 to 8 atoms): 6 to 17 s each on 16 vCPUs (AMD EPYC).", "r²SCAN+rVV10 relaxation of a slab in our DFT code, 3 runs (36 to 80 atoms): 51 to 95 s each on 16 vCPUs (Intel Xeon).", "r²SCAN+rVV10 single point of a slab in our DFT code, 3 runs (36 to 80 atoms): 38 to 157 s each on 16 vCPUs (Intel Xeon).", "HSE06 band edges of PbSe, at listed points and over the zone, in our DFT code (2 atoms): 9 s on 16 vCPUs (Intel Xeon).", "HSE06 band edges of PbSe over the zone, without and with spin–orbit coupling, each started from r²SCAN, in our DFT code (2 atoms): 41 s on 16 vCPUs (Intel Xeon).", "HSE06 band edges of AgAlTe₂, at listed points and over the zone, in our DFT code (8 atoms): 18 s on 16 vCPUs (AMD EPYC)."]}